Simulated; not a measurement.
{"formula": "ScGaTe3", "space_group": "Pnma", "property": "effective masses", "method": {"name": "r²SCAN+rVV10 without spin–orbit coupling or phonons, as the bare bands' conductivity masses, averaged over each edge's carriers at 300 K", "program": "The DFT code and BoltzTraP2 26.3.1", "known_error": "In our tests against HSE06 with spin–orbit coupling, r²SCAN's mean masses were 8% off for the electrons of 12 semiconductors and 13% off for the holes of nine, which were mostly too light."}, "notes": ["A carrier's mass is the harmonic mean over directions.", "The distance to the next band is the least at one k-point, among the states within 0.1 eV of the edge.", "Spin–orbit coupling on its heavy atoms can change the masses markedly.", "The remaining notes are on the crystal's structure and ground state.", "Without spin–orbit coupling, a narrow gap in r²SCAN+rVV10 of a compound of Sb, Te, Hg or Tl can be too wide as well as too narrow.", "With spin–orbit coupling a gap in r²SCAN+rVV10 is usually too narrow, so it needn't be nearer the real one than the gap without."], "caution": "The crystal's structure or ground state is in some doubt; see the notes after the results.", "structure": {"cell": {"a": 11.172, "b": 4.126, "c": 13.683}, "sites": [["Sc", "4c", 0.1053, 0.25, 0.1196], ["Ga", "4c", 0.2724, 0.25, 0.7938], ["Te", "4c", 0.0811, 0.25, 0.9031], ["Te", "4c", 0.0866, 0.25, 0.3337], ["Te", "4c", 0.2138, 0.25, 0.6093]], "relaxed_in": "r²SCAN+rVV10", "starting_structure": "a guess, made by putting other elements into another crystal's structure, and relaxing or resizing it with learned potentials"}, "values": {"electron_mass_mₑ": 0.67, "electron_masses_by_direction_mₑ": {"along b": 0.37, "along a": 0.77, "along c": 2.1}, "electron_density_of_states_mass_mₑ": 1.1, "effective_density_of_conduction_states_at_300_K_per_cm3": 3e+19, "conduction_bottom_at": "Γ", "distance_to_the_next_conduction_band_eV": 0.0, "hole_mass_mₑ": 0.43, "hole_masses_by_direction_mₑ": {"along b": 0.16, "along a": 1.6, "along c": 3.7}, "hole_density_of_states_mass_mₑ": 0.88, "effective_density_of_valence_states_at_300_K_per_cm3": 2.1e+19, "valence_top_at": "Γ", "distance_to_the_next_valence_band_eV": 0.0}, "ground_state": {"method": "r²SCAN+rVV10", "program": "dft", "energy_above_hull_meV_per_atom": 0, "magnetic_order": "none"}, "notes_on_the_results": {"notes": ["The remaining notes are on the crystal's structure and ground state.", "The ground state's band edges weren't searched for again with spin–orbit coupling, so its gap with that may be too wide."]}, "run_times": {"this_property": ["r²SCAN+rVV10 single point with band energies, 6 runs (20 atoms, 40 k-points): from 17 s (bands at 27 k-points) to 70 s (bands at 320 k-points) on 16 vCPUs (AMD EPYC), summing to 4.9 min.", "BoltzTraP2, band interpolation and Boltzmann transport (20 atoms, 8 bands, 631 irreducible k-points): 10 s on 4 vCPUs (AMD EPYC).", "Together these used 79 vCPU-minutes."]}}